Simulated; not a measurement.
{"formula": "Ti6Si2S", "space_group": "P-62m", "property": "Bader charges", "method": {"name": "r²SCAN, with Bader's analysis of the density", "program": "our DFT code", "known_error": "In our tests on over 100 crystals, our DFT code's and VASP's mean charges of an element differed by 0.01 e in the median, and by about 0.3 e at most, in perchlorates, where our DFT code's match a calculation with all the electrons."}, "notes": ["Sites are numbered by element in the order of the structure's list, and are given only where an element's atoms differ by 0.05 e or more.", "A Bader charge is not an oxidation state: in a salt it's usually smaller, and in an alloy it also counts how the atoms share the space.", "Our own script averages the atoms' charges, and gives any maximum of the density on a bond between two like atoms of a non-metal or metalloid to those atoms.", "Electrons between the atoms, as in an electride, count as an atom's unless the density has a maximum there."], "values": {"mean_charges_e": {"Ti": 1.0, "Si": -2.01, "S": -1.97}, "charges_of_unlike_sites_e": {"Ti1": 0.93, "Ti2": 1.07}, "mean_basin_volumes_Å3": {"Ti": 11.8, "Si": 22.9, "S": 19.1}}, "structure": {"cell": {"a": 6.749, "c": 3.439}, "sites": [["Ti", "3f", 0.2532, 0, 0], ["Ti", "3g", 0.5993, 0, 0.5], ["Si", "2c", "1/3", "2/3", 0], ["S", "1b", 0, 0, 0.5]], "relaxed_in": "r²SCAN", "starting_structure": "a guess, made by putting other elements into another crystal's structure, and relaxing or resizing it with learned potentials"}, "ground_state": {"method": "r²SCAN", "program": "our DFT code", "energy_above_hull_meV_per_atom": 2, "magnetic_order": "none"}, "run_times": {"this_property": ["Our DFT code, r²SCAN single point with Bader charges (9 atoms, 896 k-points): 32 s on 4 vCPUs (AMD EPYC)."]}}